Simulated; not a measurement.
{"formula": "Ag3TaSe3S", "space_group": "R3m", "property": "infrared spectrum", "method": {"name": "r²SCAN+rVV10, from the harmonic vibrations at Γ and the Born charges, with the response to a field in r²SCAN", "program": "dft", "known_error": "In our tests of r²SCAN on 200 measured infrared and Raman lines of 41 crystals, half of the frequencies were within 1.6% and nine in ten within 7%, soft ones worst, but no intensity was compared with a measurement."}, "notes": ["By symmetry, the optical modes are 5A1 + 7E, seen in both Raman and infrared spectra; and 2A2, seen in neither.", "Only a few kinds of bond are examined in naming a mode's motion, so it may also stretch others.", "The lines are at their harmonic, transverse frequencies. Stability away from Γ wasn't calculated. Intensities are areas, averaged over directions and for a mole of the formula as it's written. A relative one has the largest as 100, and is null where symmetry forbids the line. Brackets give the direction of the field that is absorbed. Only the main shares of the kinetic energy are given.", "The values leave out spin–orbit coupling.", "The remaining notes are on the crystal's structure and ground state.", "r²SCAN+rVV10 puts Cu's and Ag's filled d levels too high, so such a compound's gap is typically 0.6 to 1.1 eV too narrow, and can close."], "structure": {"cell": {"a": 8.52, "c": 10.894}, "sites": [["Ag", "9b", 0.1667, 0.8333, 0], ["Ta", "3a", 0, 0, 0.1669], ["Se", "9b", 0.1588, 0.8412, 0.2408], ["S", "3a", 0, 0, 0.9541]], "relaxed_in": "r²SCAN+rVV10", "starting_structure": "a guess, made by putting other elements into another crystal's structure, and relaxing or resizing it with learned potentials"}, "values": {"infrared_active_lines": 12, "strongest_line_cm-1": 381, "its_intensity_km_per_mol": 126, "total_intensity_km_per_mol": 298, "highest_polar_longitudinal_frequency_cm-1": 388, "lines": [{"frequency_cm-1": 33, "symmetry": "A2", "relative_intensity": null, "raman_active": false, "kinetic_energy": "Ag 72%, Se 28%"}, {"frequency_cm-1": 35, "symmetry": "E (⊥ c)", "relative_intensity": 0, "raman_active": true, "kinetic_energy": "Ag 80%, Se 16%"}, {"frequency_cm-1": 97, "symmetry": "A1 (∥ c)", "relative_intensity": 1, "raman_active": true, "kinetic_energy": "Ag 63%, Ta 32%"}, {"frequency_cm-1": 101, "symmetry": "E (⊥ c)", "relative_intensity": 0, "raman_active": true, "kinetic_energy": "Ag 82%, Ta 16%"}, {"frequency_cm-1": 103, "symmetry": "E (⊥ c)", "relative_intensity": 6, "raman_active": true, "kinetic_energy": "Ag 48%, Se 30%, Ta 21%"}, {"frequency_cm-1": 110, "symmetry": "A1 (∥ c)", "relative_intensity": 2, "raman_active": true, "kinetic_energy": "Ag 66%, Ta 15%"}, {"frequency_cm-1": 162, "symmetry": "A2", "relative_intensity": null, "raman_active": false, "kinetic_energy": "Se 72%, Ag 28%"}, {"frequency_cm-1": 164, "symmetry": "E (⊥ c)", "relative_intensity": 0, "raman_active": true, "kinetic_energy": "Se 80%, Ag 19%"}, {"frequency_cm-1": 176, "symmetry": "E (⊥ c)", "relative_intensity": 4, "raman_active": true, "kinetic_energy": "Se 81%, Ag 18%"}, {"frequency_cm-1": 179, "symmetry": "A1 (∥ c)", "relative_intensity": 7, "raman_active": true, "kinetic_energy": "Se 68%, Ag 27%"}, {"frequency_cm-1": 236, "symmetry": "A1 (∥ c)", "relative_intensity": 12, "raman_active": true, "kinetic_energy": "Se 86%", "motion": "stretches Ta–Se"}, {"frequency_cm-1": 248, "symmetry": "E (⊥ c)", "relative_intensity": 60, "raman_active": true, "kinetic_energy": "Se 53%, Ta 27%", "motion": "stretches Ta–Se"}, {"frequency_cm-1": 262, "symmetry": "E (⊥ c)", "relative_intensity": 43, "raman_active": true, "kinetic_energy": "S 76%"}, {"frequency_cm-1": 381, "symmetry": "A1 (∥ c)", "relative_intensity": 100, "raman_active": true, "kinetic_energy": "S 86%", "motion": "stretches Ta–S"}]}, "ground_state": {"method": "r²SCAN+rVV10", "program": "dft", "energy_above_hull_meV_per_atom": 37, "magnetic_order": "none"}, "notes_on_the_results": {"notes": ["The Born charges, as means over directions and each element's atoms, are 0.46 for Ag, 1.86 for Ta, −0.79 for Se and −0.87 for S. A line's dipole needn't follow from the mean Born charges, since their principal values run from −1.62 to −0.32 for Se and from −1.89 to −0.36 for S."]}, "run_times": {"this_property": ["r²SCAN+rVV10 finite-difference Γ-point phonons with their ground state (8 atoms, 80 k-points): 51 s on 16 vCPUs (AMD EPYC).", "r²SCAN DFPT permittivity and Born charges with their ground state (8 atoms, 80 k-points, further k-points of its own for the field's response): 20 s on 16 vCPUs (AMD EPYC).", "Together these used 19 vCPU-minutes."]}}